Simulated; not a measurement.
{"what": "One F atom of 25 eV hits a free sheet of graphene, along the normal, as an ion from a plasma would", "aimed_at": "point 1 of an evenly scattered sequence", "series": "Other records change one of the energy, the projectile, the angle, the aim and the surface.", "method": "Born–Oppenheimer dynamics on r²SCAN forces from plane-wave PAW DFT in VASP, at a cutoff of 400 eV, with the PAW files C_GW_new and F_GW_new, the Γ point, Gaussian smearing of 0.2 eV and no dipole correction. Our script moved the atoms by velocity Verlet, with a varying time step. The slab was relaxed in r²SCAN, to forces of 0.03 eV/Å, and starts at rest, with no thermal or zero-point motion. The F arrives as a neutral atom with 25 eV far from the surface, and stands for an ion that has been neutralised on its way in. It starts spin-polarised, and the total spin is free to change. Atoms over 7.9 Å to the side of the first contact have a weak friction, which takes up what would have spread sideways, unless the projectile has touched them or they're off their sites. Spin-polarised states are tried as atoms come loose. They're also tried every 70 steps while a bond is broken. From 85 fs on, up to 32 more trials come every four steps while a recoil of B, C, N, O, S, Se, Mo or W that has been torn from its bonds has no moment, or has come back with a high spin (when a lower one is tried), and up to 20 of them every ten steps while a bond is broken and there's no spin. A torn recoil counts as loose. If a trial's state is lower, and the atom or group that gains the moment is loose, that gets the difference back as motion, having been pulled back by too high a state. Otherwise the difference is lost. Whatever comes clear of the slab is taken out of the cell, and its energy is corrected for the rest of its way by calculating it and the slab apart. The run ends 60 fs after the last atom had 1 eV or was on its way out, or at a limit of time or steps. It goes on for up to 510 fs after the hardest collision while a halogen, or a projectile heavier than He, is driven in and most of the energy is potential, since it may then rebound. If a bond has changed, or the slab has gained or lost an atom, it's then relaxed with its back held, which is a sudden quench.", "surface": "The sheet has the bulk crystal's lattice, and hangs free. The cell is C₁₅₀, over 391 Å², and 0.0 Å thick.", "known_errors": "This is one trajectory, and no yield or mean. The first collision changes smoothly with the aim and the energy, but what leaves and what damage stays can change wholly with a shift of a few tenths of an Å, as a real surface's vibrations would bring. The surface is undamaged, where one under a plasma is soon disordered. The electrons stay in their ground state, so an ion's neutralisation energy and any heating of the electrons are left out. Along the part of its path that lies no more than 1 Å outside the slab, Lindhard and Scharff's formula puts the projectile's loss to them at 1.1 eV (4% of its energy), which is only a rough guide for so slow an atom. The usual cells' sizes and frictions were tested with the learned potential NEP89 and a ZBL repulsion, on 780 impacts of Ar at 25 to 75 eV on 13 surfaces, against cells of about 800 to 1,500 atoms, which for the amorphous ones were wider but no deeper. The projectile's fate was the same in 97%, and the energy that it kept differed by a mean 0.4% of the impact's. Where either cell lost an atom off its top, both lost as many in about 70%. The counts of broken bonds differed by 28% of their mean. The sheet has no substrate, which would stiffen it, and could catch or send back what passes through. This sort of impact hasn't been checked against measurements.", "depths": "Depths count down from the host's top, which is the highest atom of its own elements in the slab at rest, outside any loose molecule, and are negative above that. Bonds are judged by distance.", "first_atoms_near_the_line_of_flight_in_r²SCAN": [{"atom": "C", "depth_Å": 0.0, "off_the_line_by_Å": 1.1, "bonded_to": "3 C", "its_shortest_bond_Å": 1.42}, {"atom": "C", "depth_Å": 0.0, "off_the_line_by_Å": 1.11, "bonded_to": "3 C", "its_shortest_bond_Å": 1.42}, {"atom": "C", "depth_Å": 0.0, "off_the_line_by_Å": 1.46, "bonded_to": "3 C", "its_shortest_bond_Å": 1.42}, {"atom": "C", "depth_Å": 0.0, "off_the_line_by_Å": 1.48, "bonded_to": "3 C", "its_shortest_bond_Å": 1.42}], "outcome_in_r²SCAN": "The F goes right through the slab, and keeps 3.30 eV (13.2% of its energy). Nothing else leaves within 185 fs. No bond is left broken or new.", "the_trajectory_in_r²SCAN": {"fs": 185, "steps": 135, "its_closest_approaches_Å": {"C": 1.3}, "falls_to_a_lower_electronic_state": ["0.02 eV at 96 fs, of which 0.02 went back into motion"], "what_came_clear": [{"what": "F", "through": "the back", "clear_after_fs": 106, "kinetic_energy_far_away_eV": 3.3, "degrees_from_the_normal": 13, "turned_by_degrees": 13, "cost_of_the_rest_of_its_way_when_taken_out_eV": 1.2}], "greatest_kinetic_energy_of_one_of_the_slab's_atoms_eV": {"C": {"in_the_trajectory": 3.5, "from_a_head-on_collision_of_two_free_atoms": 23.73}}, "where_the_energy_is_at_the_end_eV": {"the_motion_of_all_that_left": 3.3, "the_motion_of_all_that_stayed": 8.39, "potential_energy": 10.57, "taken_up_by_friction": 2.76, "lost_in_changes_of_electronic_state": 0.0, "lost_by_the_total's_error": -0.03}, "some_steps": {"columns": ["fs", "the projectile's depth, Å", "its kinetic energy, eV", "its nearest atom, Å", "the slab's kinetic energy, eV", "the potential energy, eV"], "rows": [[0.6, -2.76, 26.36, "C 2.97", 0.0, -1.36], [4.4, -2.13, 26.47, "C 2.40", 0.0, -1.46], [8.2, -1.51, 24.78, "C 1.86", 0.03, 0.16], [12.9, -0.84, 15.3, "C 1.41", 0.88, 8.82], [14.8, -0.62, 9.91, "C 1.33", 2.4, 12.71], [21.4, -0.19, 1.58, "C 1.40", 10.26, 13.15], [35.2, 0.15, 3.21, "C 1.71", 7.26, 14.54], [46.2, 0.51, 2.7, "C 1.61", 7.68, 14.63], [68.6, 1.7, 4.95, "C 1.45", 8.45, 11.53], [77.2, 2.33, 5.08, "C 1.74", 8.24, 11.48], [85.9, 2.94, 4.86, "C 1.99", 9.07, 10.79], [104.3, 4.19, 4.52, "C 3.20", 9.21, 10.8], [145.5, null, null, null, 11.08, 9.1]]}}, "the_hardest_collision": {"about": "The step with the greatest force on the projectile, before anything had left. Its potential energy counts from the slab at rest and the projectile far away, and is a single point in each method on r²SCAN's structures. ", "fs": 14.8, "depth_Å": -0.62, "nearest_atom": "C", "distance_Å": 1.33, "r²SCAN_force_eV_per_Å": 25.3, "the_projectile's_kinetic_energy_eV": 9.91, "potential_energy_eV": {"r²SCAN": 12.71, "r²SCAN+rVV10": 12.62, "PBEsol": 11.47, "RPBE": 12.93}, "the_methods'_spread": "1.46 eV, which is 6% of the impact's energy"}, "starting_structure": {"about": "36 atoms at and beneath the first contact, relaxed in r²SCAN. All places are in Cartesian Å, with x and y from the aim, and z from the host's top. The line of flight crosses x = y = 0 at z = 2.00.", "cell": [[-18.41, -10.629, 0.0], [0.0, -21.258, 0.0], [0.0, 0.0, 14.0]], "atoms": ["C -1.03 -0.38 0.00", "C 0.20 -1.09 0.00", "C -1.03 1.03 0.00", "C 1.43 -0.38 0.00", "C 0.20 1.74 0.00", "C 1.43 1.03 0.00", "C -2.26 -1.09 0.00", "C 0.20 -2.51 0.00", "C -2.26 1.74 0.00", "C 2.65 -1.09 0.00", "C 0.20 3.16 0.00", "C 2.65 1.74 0.00", "C -2.26 -2.51 0.00", "C -1.03 -3.22 0.00", "C -3.48 -0.38 0.00", "C 1.43 -3.22 0.00", "C -3.48 1.03 0.00", "C 2.65 -2.51 0.00", "C -2.26 3.16 0.00", "C 3.88 -0.38 0.00", "C -1.03 3.87 0.00", "C 3.88 1.03 0.00", "C 1.43 3.87 0.00", "C 2.65 3.16 0.00", "C -3.48 -3.22 0.00", "C -1.03 -4.64 0.00", "C -4.71 -1.09 0.00", "C 1.43 -4.64 0.00", "C -4.71 1.74 0.00", "C 3.88 -3.22 0.00", "C -3.48 3.87 0.00", "C 5.11 -1.09 0.00", "C -4.71 -2.51 0.00", "C 0.20 -5.35 0.00", "C -1.03 5.28 0.00", "C 5.11 1.74 0.00"]}, "run_times": ["r²SCAN relaxation in VASP (150 atoms): 742 s on 32 vCPUs (AMD EPYC).", "single points of a free atom or molecule in VASP, in several spin states (r²SCAN) (1 atoms): 80 s on 16 vCPUs (AMD EPYC).", "a leg of a r²SCAN trajectory in VASP, 4 runs (151 atoms): 6,450 to 7,475 s each on 32 vCPUs (AMD EPYC, Intel Xeon).", "single points in VASP (r²SCAN, r²SCAN+rVV10, PBEsol, RPBE), 2 runs (150 to 151 atoms): 395 to 455 s each on 32 vCPUs (AMD EPYC, Intel Xeon).", "single points of a free atom or molecule in VASP, in several spin states (r²SCAN, r²SCAN+rVV10, PBEsol, RPBE) (1 atoms): 267 s on 16 vCPUs (AMD EPYC).", "r²SCAN single point in VASP, with Bader's charges by critic2 (150 atoms): 205 s on 32 vCPUs (AMD EPYC)."]}